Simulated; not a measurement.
{"formula": "CoPS", "space_group": "Pbca", "property": "Bader charges", "method": {"name": "r²SCAN, with Bader's analysis of the density", "program": "our DFT code", "known_error": "In our tests on over 100 crystals, our DFT code's and VASP's mean charges of an element differed by 0.01 e in the median, and by about 0.3 e at most, in perchlorates, where our DFT code's match a calculation with all the electrons."}, "notes": ["A Bader charge is not an oxidation state: in a salt it's usually smaller, and in an alloy it also counts how the atoms share the space.", "Our own script averages the atoms' charges, and gives any maximum of the density on a bond between two like atoms of a non-metal or metalloid to those atoms.", "The remaining notes are on the crystal's structure and ground state.", "The gap in r²SCAN is typically 20 to 30% too narrow, by our tests."], "structure": {"cell": {"a": 5.404, "b": 5.462, "c": 10.826}, "sites": [["Co", "8c", 0.0051, 0.1845, 0.1256], ["P", "8c", 0.1204, 0.6862, 0.5684], ["S", "8c", 0.1156, 0.0767, 0.3233]], "relaxed_in": "r²SCAN", "starting_structure": "a guess, made by putting other elements into another crystal's structure, and relaxing or resizing it with learned potentials"}, "values": {"mean_charges_e": {"Co": 0.44, "P": 0.18, "S": -0.62}, "mean_basin_volumes_Å3": {"Co": 9.7, "P": 13.9, "S": 16.3}}, "ground_state": {"method": "r²SCAN", "program": "our DFT code", "energy_above_hull_meV_per_atom": 0, "magnetic_order": "none"}, "run_times": {"this_property": ["Our DFT code, r²SCAN single point with Bader charges (24 atoms, 144 k-points): 21 s on 16 vCPUs (AMD EPYC)."]}}